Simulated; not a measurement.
{"series": "Tensile strength of grain boundaries of Mo (bcc) with H", "what_changes": "the boundary, and with it the coverage", "about": "These values are gathered from the members' own records, and the series may have further members that aren't given here. A pair of members is compared in the methods that have both. The methods disagree on it if two put it in opposite orders, each by more than any stated margin, and it's otherwise too close to tell if one is within that margin. Signs are counted likewise. A percentage is null where the mean size is within the margin. Agreement between methods doesn't show that they're right.", "quantities": [{"quantity": "the ideal tensile strength, in GPa", "methods_and_checks": ["Plane-wave PAW DFT in VASP 6.6.1 (our patched build, which its runs name), at 0 K, without vibrations or spin–orbit coupling. A periodic bicrystal is stretched along its boundaries' normal, with its width held at the bulk's and no shear strain, and its atoms are relaxed at each step. The strength is the highest normal stress on that path. r²SCAN, PBEsol and RPBE each have a path of their own, on their own lattice and with their own random shaking. The cell is too small for a crack or a dislocation to start locally, so this is an ideal strength, far above a real one. In our tests, other shaking and a finer k-mesh changed 15 strengths of six boundaries by a median 2%, but one by over 10% (Cu with Bi), and moved Cu's stresses before the peak by up to 9% of its strength, and Al's by about 5%. Merely rerunning an Ir boundary that rearranges changed its strength by up to 12%. Doubling the cell's narrow side lowered the strength of Mo's Σ5 (310) by 11%, and made the Σ3 (111) of Mo and W give way sooner too, but didn't change that of NiAl's Σ5 (310). A second code, our DFT code, with the unstretched cell's height and shear relaxed, gave seven r²SCAN strengths from 5% lower to 0.5% higher. This sort passed its lab check, of the sign of a guest's effect in metals, but with no margin. By the median of two or three boundaries, r²SCAN had the right sign for 36 of 37 pairs of guest and metal that mechanical tests find embrittled, and for 4 of 6 that they find strengthened. Three of those six changes are within 2% of zero, and it wrongly has Th weaken Ir by about 30%. Two more pairs had too few values. Most of the measurements are loose, and the strengths' sizes are unchecked."], "members": [{"member": "Σ3 (111)[1-10] symmetric tilt boundary, at 5.8 atoms per nm²", "r²SCAN": 32.8, "PBEsol": 34.2, "RPBE": 29.8}, {"member": "Σ5 (310)[001] symmetric tilt boundary, at 3.2 atoms per nm²", "r²SCAN": 27.2, "PBEsol": 29.9, "RPBE": 25.0}, {"member": "Σ9 (114)[1-10] symmetric tilt boundary, at 4.7 atoms per nm²", "r²SCAN": 27.8, "PBEsol": 30.2, "RPBE": 25.4}], "agreement": {"margin": 1.7, "all methods": {"on_each_member's_sign": {"agree": 3, "disagree": 0}, "on_each_pair's_order": {"agree": 2, "disagree": 0, "too_close_to_tell": 1}}, "PBEsol against r²SCAN": {"on_each_member's_sign": {"agree": 3, "disagree": 0}, "on_each_pair's_order": {"agree": 2, "disagree": 0, "too_close_to_tell": 1}, "mean_difference": 2.17, "mean_absolute_difference_as_percent_of_the_mean_size": 7.4, "mean_absolute_difference_in_changes_between_members_as_percent_of_their_mean_size": 23.2}, "RPBE against r²SCAN": {"on_each_member's_sign": {"agree": 3, "disagree": 0}, "on_each_pair's_order": {"agree": 2, "disagree": 0, "too_close_to_tell": 1}, "mean_difference": -2.53, "mean_absolute_difference_as_percent_of_the_mean_size": 8.7, "mean_absolute_difference_in_changes_between_members_as_percent_of_their_mean_size": 14.3}}}, {"quantity": "its change from that of the clean boundary, in per cent", "methods_and_checks": ["Plane-wave PAW DFT in VASP 6.6.1 (our patched build, which its runs name), at 0 K, without vibrations or spin–orbit coupling. A periodic bicrystal is stretched along its boundaries' normal, with its width held at the bulk's and no shear strain, and its atoms are relaxed at each step. The strength is the highest normal stress on that path. r²SCAN, PBEsol and RPBE each have a path of their own, on their own lattice and with their own random shaking. The cell is too small for a crack or a dislocation to start locally, so this is an ideal strength, far above a real one. In our tests, other shaking and a finer k-mesh changed 15 strengths of six boundaries by a median 2%, but one by over 10% (Cu with Bi), and moved Cu's stresses before the peak by up to 9% of its strength, and Al's by about 5%. Merely rerunning an Ir boundary that rearranges changed its strength by up to 12%. Doubling the cell's narrow side lowered the strength of Mo's Σ5 (310) by 11%, and made the Σ3 (111) of Mo and W give way sooner too, but didn't change that of NiAl's Σ5 (310). A second code, our DFT code, with the unstretched cell's height and shear relaxed, gave seven r²SCAN strengths from 5% lower to 0.5% higher. This sort passed its lab check, of the sign of a guest's effect in metals, but with no margin. By the median of two or three boundaries, r²SCAN had the right sign for 36 of 37 pairs of guest and metal that mechanical tests find embrittled, and for 4 of 6 that they find strengthened. Three of those six changes are within 2% of zero, and it wrongly has Th weaken Ir by about 30%. Two more pairs had too few values. Most of the measurements are loose, and the strengths' sizes are unchecked."], "members": [{"member": "Σ3 (111)[1-10] symmetric tilt boundary, at 5.8 atoms per nm²", "r²SCAN": -13.8, "PBEsol": -13.4, "RPBE": -12.0}, {"member": "Σ5 (310)[001] symmetric tilt boundary, at 3.2 atoms per nm²", "r²SCAN": -12.1, "PBEsol": -4.4, "RPBE": -5.4}, {"member": "Σ9 (114)[1-10] symmetric tilt boundary, at 4.7 atoms per nm²", "r²SCAN": 1.7, "PBEsol": 2.0, "RPBE": 2.4}], "agreement": {"margin": 10.0, "all methods": {"on_each_member's_sign": {"agree": 1, "disagree": 0, "too_close_to_tell": 2}, "on_each_pair's_order": {"agree": 1, "disagree": 0, "too_close_to_tell": 2}}, "PBEsol against r²SCAN": {"on_each_member's_sign": {"agree": 1, "disagree": 0, "too_close_to_tell": 2}, "on_each_pair's_order": {"agree": 1, "disagree": 0, "too_close_to_tell": 2}, "mean_difference": 2.8, "mean_absolute_difference_as_percent_of_the_mean_size": null, "mean_absolute_difference_in_changes_between_members_as_percent_of_their_mean_size": 47.7}, "RPBE against r²SCAN": {"on_each_member's_sign": {"agree": 1, "disagree": 0, "too_close_to_tell": 2}, "on_each_pair's_order": {"agree": 1, "disagree": 0, "too_close_to_tell": 2}, "mean_difference": 3.07, "mean_absolute_difference_as_percent_of_the_mean_size": null, "mean_absolute_difference_in_changes_between_members_as_percent_of_their_mean_size": 38.7}}}]}